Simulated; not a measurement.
{"formula": "La3GdHf4O14", "space_group": "R-3m", "property": "effective masses", "method": {"name": "r²SCAN without spin–orbit coupling or phonons, as the bare bands' conductivity masses, averaged over each edge's carriers at 300 K", "program": "The DFT code and BoltzTraP2 26.3.1"}, "notes": ["A carrier's mass is the harmonic mean over directions.", "The distance to the next band is the least at one k-point, among the states within 0.1 eV of the edge.", "A density-of-states mass is that of one band with both spins which would hold as many carriers.", "Spin–orbit coupling on its heavy atoms can change the masses markedly.", "The moments are held in their order, which a real crystal may have lost at 300 K. Another order, even of nearly the same energy, can halve or double a heavy mass.", "Coordinates of k are in the reciprocal axes of the conventional cell.", "The remaining notes are on the crystal's structure and ground state.", "The gap in r²SCAN is typically 20 to 30% too narrow, by our tests.", "With spin–orbit coupling a gap in r²SCAN is usually too narrow, so it needn't be nearer the real one than the gap without.", "r²SCAN can choose the wrong magnetic order, or give one to a crystal that really has none."], "caution": "Some of these results are doubtful; see the notes after them.", "values": {"electron_mass_mₑ": 13, "electron_masses_by_direction_mₑ": {"in the ab plane": 16, "along c": 8.9}, "electron_density_of_states_mass_mₑ": 6.3, "effective_density_of_conduction_states_at_300_K_per_cm3": 3.9e+20, "conduction_bottom_at": "zone-boundary point k = (0, 0, 1.5)", "distance_to_the_next_conduction_band_of_its_spin_eV": 0.0, "distance_to_the_conduction_bottom_of_the_other_spin_eV": 0.4, "hole_mass_mₑ": 1.6, "hole_masses_by_direction_mₑ": {"in the ab plane": 1.6, "along c": 1.7}, "hole_density_of_states_mass_mₑ": 3.0, "effective_density_of_valence_states_at_300_K_per_cm3": 1.3e+20, "valence_top_at": "Γ", "distance_to_the_next_valence_band_of_its_spin_eV": 0.0, "distance_to_the_valence_top_of_the_other_spin_eV": 0.01}, "structure": {"cell": {"a": 7.577, "c": 18.561}, "sites": [["La", "9d", 0.5, 0, 0.5], ["Gd", "3a", 0, 0, 0], ["Hf", "3b", 0, 0, 0.5], ["Hf", "9e", 0.5, 0, 0], ["O", "6c", 0, 0, 0.1206], ["O", "18h", 0.1374, 0.8626, 0.4437], ["O", "18h", 0.1385, 0.8615, 0.6929]], "relaxed_in": "r²SCAN", "starting_structure": "a guess, made by putting other elements into another crystal's structure, and relaxing or resizing it with learned potentials"}, "ground_state": {"method": "r²SCAN", "program": "dft", "energy_above_hull_meV_per_atom": 1, "magnetic_order": "ferromagnetic", "kind_of_order_is_decided_in_this_method": false}, "notes_on_the_results": {"notes": ["Two bands of one spin meet at the valence top, to within 5 meV.", "HSE06 puts the conduction bottom at Γ, so the electrons' masses may differ from these.", "The conduction bottom may be gadolinium's empty 4f level, as it chiefly was in 13 of the 29 crystals with Gd and a gap over 4 eV whose edges we analysed. The electrons' masses then depend strongly on where that level falls, and in one repeat a second code's was nearly three times as heavy.", "The remaining notes are on the crystal's structure and ground state.", "The magnetic order is undecided, since the lowest states are too close to rank with confidence. The spins lie 7.6 Å or more apart and hardly couple, so they would be paramagnetic at all but the lowest temperatures."], "on_the_method": {"known_error": "We have no test on magnets or on bands as narrow as its electrons', whose masses depend strongly on the functional, and whose real carriers often hop as small polarons."}}, "run_times": {"this_property": ["r²SCAN single point with band energies, 6 runs (22 atoms, 128 k-points, spin-polarised): from 29 s (bands at 32 k-points) to 2.1 min (bands at 320 k-points) on 16 vCPUs (Intel Xeon), summing to 9.4 min.", "BoltzTraP2, band interpolation and Boltzmann transport (22 atoms, 18 bands, 496 irreducible k-points): 19 s on 4 vCPUs (Intel Xeon).", "Together these used 2.5 vCPU-hours."]}}